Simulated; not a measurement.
{"series": "Adsorption of NF3 on monoclinic HfO₂(001)", "what_changes": "how the surface is ended", "about": "These values are gathered from the members' own records, and the series may have further members that aren't given here. A pair of members is compared in the methods that have both. The methods disagree on it if two put it in opposite orders, each by more than any stated margin, and it's otherwise too close to tell if one is within that margin. Signs are counted likewise. A percentage is null where the mean size is within the margin. Agreement between methods doesn't show that they're right.", "quantities": [{"quantity": "adsorption energy, in eV", "methods_and_checks": ["Plane-wave PAW DFT, with one adsorbate in a periodic slab's cell. A learned potential proposed the poses, r²SCAN+rVV10 relaxed the best, and the other functionals took its lowest structure, which they relaxed again on metals and left as it was elsewhere, so another form may be lower in them. Each value is for the lowest structure found in which the adsorbate stays whole, counted from the clean slab and the free adsorbate, and is negative for binding. A member that reacted in every start, or in effect in its lowest structure, is missing. Reactions weren't searched for and no barrier was calculated, so a member with no remark on a lower product may be only metastable too. Members can also differ in their cell, as each one's coverage shows, and unlike surfaces in their slab's thickness and in how fully they're ended."], "members": [{"member": "bare monoclinic HfO₂(001)", "note": "0.9 per nm²; F bonded to the surface's Hf at 2.41 Å; counted from a metastable form of the clean slab; the search also met a lower product of a reaction, at -8.55 eV in r²SCAN+rVV10; its class is unchecked against measurements", "r²SCAN+rVV10": -0.51, "rev-vdW-DF2": -0.33, "RPBE-D3": -0.12, "HSE06-D3": -0.23, "ωB97M-V": -0.38}, {"member": "fluorinated monoclinic HfO₂(001), with 7.6 bridging F per nm²", "note": "0.9 per nm²; N bonded to the surface's Hf at 2.63 Å; counted from a metastable form of the clean slab; the search also met a lower product of a reaction, at -4.93 eV in r²SCAN+rVV10; its class is unchecked against measurements", "r²SCAN+rVV10": -0.55, "rev-vdW-DF2": -0.35, "RPBE-D3": -0.16, "HSE06-D3": -0.38, "ωB97M-V": -0.52}, {"member": "aminated monoclinic HfO₂(001), with 3.8 bridging NH₂ and 3.8 bridging OH per nm²", "note": "0.9 per nm²; N partly bonded to the surface's Hf at 2.91 Å; counted from a metastable form of the clean slab; the search also met a lower product of a reaction, at -2.80 eV in r²SCAN+rVV10; its class is unchecked against measurements", "r²SCAN+rVV10": -0.39, "rev-vdW-DF2": -0.22, "RPBE-D3": -0.12, "HSE06-D3": -0.24, "ωB97M-V": -0.37}, {"member": "hydroxylated monoclinic HfO₂(001), with 7.6 bridging OH per nm²", "note": "0.9 per nm²; N bonded to the surface's Hf at 2.81 Å, hydrogen-bonded; the search also met a lower product of a reaction, at -5.73 eV in r²SCAN+rVV10; its class is unchecked against measurements", "r²SCAN+rVV10": -0.41, "rev-vdW-DF2": -0.23, "RPBE-D3": -0.1, "HSE06-D3": -0.25, "ωB97M-V": -0.38}], "agreement": {"margin": 0.05, "all methods": {"on_each_member's_sign": {"agree": 4, "disagree": 0}, "on_each_pair's_order": {"agree": 1, "disagree": 0, "too_close_to_tell": 5}}, "rev-vdW-DF2 against r²SCAN+rVV10": {"on_each_member's_sign": {"agree": 4, "disagree": 0}, "on_each_pair's_order": {"agree": 4, "disagree": 0, "too_close_to_tell": 2}, "mean_difference": 0.182, "mean_absolute_difference_as_percent_of_the_mean_size": 39.2, "mean_absolute_difference_in_changes_between_members_as_percent_of_their_mean_size": 15.5}, "RPBE-D3 against r²SCAN+rVV10": {"on_each_member's_sign": {"agree": 4, "disagree": 0}, "on_each_pair's_order": {"agree": 1, "disagree": 0, "too_close_to_tell": 5}, "mean_difference": 0.34, "mean_absolute_difference_as_percent_of_the_mean_size": 73.1, "mean_absolute_difference_in_changes_between_members_as_percent_of_their_mean_size": 75.9}, "HSE06-D3 against r²SCAN+rVV10": {"on_each_member's_sign": {"agree": 4, "disagree": 0}, "on_each_pair's_order": {"agree": 2, "disagree": 0, "too_close_to_tell": 4}, "mean_difference": 0.19, "mean_absolute_difference_as_percent_of_the_mean_size": 40.9, "mean_absolute_difference_in_changes_between_members_as_percent_of_their_mean_size": 69.0}, "ωB97M-V against r²SCAN+rVV10": {"on_each_member's_sign": {"agree": 4, "disagree": 0}, "on_each_pair's_order": {"agree": 2, "disagree": 0, "too_close_to_tell": 4}, "mean_difference": 0.0525, "mean_absolute_difference_as_percent_of_the_mean_size": 11.3, "mean_absolute_difference_in_changes_between_members_as_percent_of_their_mean_size": 56.9}}}]}